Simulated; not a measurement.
{"subject": "Diffusion of Ge along the Σ5 (210)[001] symmetric tilt boundary of Al (fcc)", "series": ["Solutes and the host's own atoms diffusing along the Σ5 (210)[001] symmetric tilt boundary of Al (fcc), in which the moving element changes", "Diffusion of Ge along grain boundaries of Al (fcc), in which the boundary changes", "Diffusion of Ge along the Σ5 (210)[001] symmetric tilt boundary of metals, in which the host changes"], "method": "Plane-wave PAW r²SCAN, at a cutoff of 360 eV, with no spin–orbit coupling, zero-point energy, tunnelling or entropy. The periodic cell has 160 sites and one defect, 8.9 Å from its images. Its size is fixed, as are the atoms at its second boundary, 14.8 Å away. The perfect crystal's cell has 108 sites, and meshes that are about as dense. A learned potential proposed the defect's forms and the hops between them, some of several atoms at once, within about 4.5 Å of the boundary. An optimiser of ours then relaxed on r²SCAN's forces the forms that might be lowest, and the forms and saddles of the lowest routes, aiming at 0.03 eV/Å, on 4 k-points and with a Gaussian smearing of 0.25 eV. Those runs had no spin. It passed by those of the host's hops that the potential, corrected by the case's DFT results, put about 0.3 eV or more under their route's top. Each relaxed hop was traced from end to end, in steps that move no atom by more than about 1 Å, so a short one may have no points but its ends and its top. No frequencies were calculated. Each energy is a single point on 21 k-points, with a search for lower electronic states, extrapolated from a smearing of 0.15 eV. There the program solves a few k-points and interpolates to the rest, and the search's trials take a coarser mesh. The other methods are such single points on r²SCAN's deciding structures, on 21 k-points, scaled to their own volume of Al: PBEsol (300 eV, lengths × 1.0048) and RPBE (300 eV, lengths × 1.0177). Lengths, charges and moments are r²SCAN's. A route is a chain of hops that carries Ge on without end, at least partly along the named direction, and its migration barrier is its highest point over that defect's lowest form. A guest and its vacancy or extra atom travel together, within about half the cell's width, so routes on which they part are left out. Each activation energy counts from the lowest state in its own cell, so where the boundary binds the mover it can have a higher one than the crystal and still carry more. An activation energy adds the cost of forming that defect from the lowest state of Ge in the same cell, with the host's atoms taken from or given to the perfect crystal.", "known_errors": "In random cases without a gap, a second search, twice as hard and on another potential, changed the easiest direction's value by 0.03 eV on average (2% of the mean value), and by over 0.1 eV in 4 of 32, and the other direction's by 0.02 eV on average (1% of the mean value), and by over 0.1 eV in 3 of 32. In tests, mostly of metals' grain boundaries, a new search in a cell of about twice the area changed the easiest direction's value by 0.15 eV on average (8% of the mean value), and by over 0.1 eV in 7 of 12, and the other direction's by 0.13 eV on average (6% of the mean value), and by over 0.1 eV in 3 of 11. One ordered boundary or interface at 0 K isn't a real one, which is more disordered and has many routes.", "lab_check": "This sort missed its lab check, of activation energies in metals. Differences between guests in one metal were off by 0.41 eV, or 148% of their measured size. Differences between metals' self-diffusion were off by 0.50 eV, or 54% of their measured size. Most guests' measurements are of the triple product, which includes segregation, and were compared with the route's top over the guest in the perfect crystal. The median of three of our higher-energy boundaries stood for a polycrystal. Each was taken in its easiest direction, though a real polycrystal needs the harder ones too.", "clean_boundary": {"method": "r²SCAN", "crystal": "fcc", "sigma": 5, "disorientation_deg": 36.87, "energy_J_m2": 0.65, "excess_volume_A": 0.49, "work_of_separation_J_m2": 1.67, "roomiest_hole_radius_A": 2.34, "roomiest_hole_radius_in_the_bulk_A": 2.0, "repeat_in_coincidence_cells": 1, "found_by": "A search of 1,592 trials on interatomic potentials, ranked by the learned PET-MAD, varied the grains' slide, the boundary's number of atoms and its repeat, at the crystal's composition. r²SCAN relaxed the lowest candidates, and this is the lowest of those that ended soundly, or the simplest that ties with it."}, "in_the_perfect_crystal": [{"defect": "Ge on a site", "searched": {"PET-MAD": {"starts": 5, "forms": 1}, "r²SCAN": {"forms": 1}}, "forms": [{"form": "A", "Ge": {"neighbours_A": {"Al": [2.84, 2.84, 2.84, 2.84, 2.84, 2.84, 2.84, 2.84, 2.84, 2.84, 2.84, 2.84]}, "next_atom_beyond_those_A": 3.99, "Voronoi_volume_A3": 16.2, "from_the_nearest_Al_site_A": 0.0}, "over_the_lowest_form_eV": {"r²SCAN": 0.0}}], "lowest_form_over_the_lowest_state_of_Ge_here_eV": {"r²SCAN": 0.0, "PBEsol": 0.0, "RPBE": 0.0}}, {"defect": "Ge in place of Al, with one Al vacancy", "searched": {"PET-MAD": {"starts": 20, "forms": 5, "paths": 14}, "r²SCAN": {"forms": 2, "paths": 2, "further_tops_looked_at": 3}}, "forms": [{"form": "A", "Ge": {"neighbours_A": {"Al": [2.76, 2.76, 2.77, 2.77, 2.84, 2.85, 2.89, 2.89, 2.89, 2.89, 2.92]}, "next_atom_beyond_those_A": 3.88, "Voronoi_volume_A3": 17.5, "from_the_nearest_Al_site_A": 0.12}, "emptiest_Al_site_before_it_was_emptied": {"neighbours_A": {"Al": [2.82, 2.82, 2.82, 2.82, 2.82, 2.82, 2.82, 2.82, 2.82, 2.82, 2.82, 2.82]}, "next_atom_beyond_those_A": 3.99, "Voronoi_volume_A3": 15.9}, "nearest_atom_to_that_site_now_A": 2.71, "Ge_to_that_A": 2.71, "over_the_lowest_form_eV": {"r²SCAN": 0.0}}, {"form": "B", "Ge": {"neighbours_A": {"Al": [2.82, 2.83, 2.84, 2.84, 2.84, 2.84, 2.84, 2.84, 2.84, 2.84, 2.87, 2.87]}, "next_atom_beyond_those_A": 3.98, "Voronoi_volume_A3": 16.3, "from_the_nearest_Al_site_A": 0.01}, "emptiest_Al_site_before_it_was_emptied": {"neighbours_A": {"Al": [2.82, 2.82, 2.82, 2.82, 2.82, 2.82, 2.82, 2.82, 2.82, 2.82, 2.82, 2.82]}, "next_atom_beyond_those_A": 3.99, "Voronoi_volume_A3": 15.9}, "nearest_atom_to_that_site_now_A": 2.76, "Ge_to_that_A": 4.89, "over_the_lowest_form_eV": {"r²SCAN": 0.14}}], "lowest_form_over_the_lowest_state_of_Ge_here_eV": {"r²SCAN": 0.58, "PBEsol": 0.65, "RPBE": 0.53}, "main_hops": [{"hop": 1, "between_forms": ["A", "A"], "atoms_that_move_A": [["Ge", 2.59]], "Ge_at_the_top": {"neighbours_A": {"Al": [2.56, 2.56, 2.56, 2.56]}, "next_atom_beyond_those_A": 3.08, "Voronoi_volume_A3": 19.9}, "top_over_its_two_ends_eV": {"r²SCAN": [0.47, 0.47]}, "top_over_the_lowest_form_eV": {"r²SCAN": 0.47}}, {"hop": 2, "between_forms": ["A", "B"], "atoms_that_move_A": [["Al", 2.71]], "Al_at_the_top": {"neighbours_A": {"Al": [2.58, 2.58, 2.59, 2.59, 3.03, 3.05, 3.07, 3.08]}, "next_atom_beyond_those_A": 3.67, "Voronoi_volume_A3": 19.9}, "top_over_its_two_ends_eV": {"r²SCAN": [0.79, 0.64]}, "top_over_the_lowest_form_eV": {"r²SCAN": 0.79}}], "lowest_route_in_any_direction": {"hops_in_a_repeat": 7, "repeat_A": 2.83, "highest_hop": 2, "migration_barrier_eV": {"r²SCAN": 0.79, "PBEsol": 0.64, "RPBE": 0.61}}}, {"defect": "Ge as an interstitial, or on a site beside an interstitial Al atom", "not_calculated": "The learned potential put this defect's forms, and any routes that it found, over 1 eV above another's."}], "at_the_boundary": [{"defect": "Ge on a site", "searched": {"PET-MAD": {"starts": 21, "forms": 5}, "r²SCAN": {"forms": 3}}, "forms": [{"form": "A", "Ge": {"height_A": 1.3, "neighbours_A": {"Al": [2.51, 2.72, 2.72, 2.72, 2.75, 2.76, 2.76, 3.05, 3.09, 3.1]}, "next_atom_beyond_those_A": 3.83, "Voronoi_volume_A3": 17.1, "from_the_nearest_Al_site_A": 0.03}, "over_the_lowest_form_eV": {"r²SCAN": 0.0}}], "lowest_form_over_the_lowest_state_of_Ge_here_eV": {"r²SCAN": 0.0, "PBEsol": 0.0, "RPBE": 0.0}}, {"defect": "Ge in place of Al, with one Al vacancy", "searched": {"PET-MAD": {"starts": 115, "forms": 98, "paths": 397}, "r²SCAN": {"forms": 20, "paths": 14, "further_tops_looked_at": 26}}, "forms": [{"form": "A", "Ge": {"height_A": 1.26, "neighbours_A": {"Al": [2.53, 2.6, 2.61, 2.68, 2.7, 2.8, 2.95]}, "next_atom_beyond_those_A": 3.23, "Voronoi_volume_A3": 17.6, "from_the_nearest_Al_site_A": 0.79}, "emptiest_Al_site_before_it_was_emptied": {"height_A": 1.27, "neighbours_A": {"Al": [2.54, 2.73, 2.73, 2.73, 2.76, 2.78, 2.78, 2.94, 2.99, 2.99]}, "next_atom_beyond_those_A": 3.86, "Voronoi_volume_A3": 16.9}, "nearest_atom_to_that_site_now_A": 1.83, "Ge_to_that_A": 4.21, "host_atoms_well_off_their_sites": 1, "over_the_lowest_form_eV": {"r²SCAN": 0.0}}, {"form": "B", "Ge": {"height_A": 0.89, "neighbours_A": {"Al": [2.81, 2.82, 2.86, 2.89, 2.9, 2.9, 2.91, 2.93, 2.97]}, "next_atom_beyond_those_A": 3.8, "Voronoi_volume_A3": 21.1, "from_the_nearest_Al_site_A": 0.38}, "emptiest_Al_site_before_it_was_emptied": {"height_A": 1.27, "neighbours_A": {"Al": [2.54, 2.73, 2.73, 2.73, 2.76, 2.78, 2.78, 2.94, 2.99, 2.99]}, "next_atom_beyond_those_A": 3.86, "Voronoi_volume_A3": 16.9}, "nearest_atom_to_that_site_now_A": 2.16, "Ge_to_that_A": 2.16, "over_the_lowest_form_eV": {"r²SCAN": 0.01}}, {"form": "C", "Ge": {"height_A": 1.29, "neighbours_A": {"Al": [2.5, 2.69, 2.69, 2.7, 2.76, 2.78, 2.82, 3.02, 3.03, 3.05]}, "next_atom_beyond_those_A": 3.8, "Voronoi_volume_A3": 16.9, "from_the_nearest_Al_site_A": 0.03}, "emptiest_Al_site_before_it_was_emptied": {"height_A": 1.27, "neighbours_A": {"Al": [2.54, 2.73, 2.73, 2.73, 2.76, 2.78, 2.78, 2.94, 2.99, 2.99]}, "next_atom_beyond_those_A": 3.86, "Voronoi_volume_A3": 16.9}, "nearest_atom_to_that_site_now_A": 2.15, "Ge_to_that_A": 4.9, "over_the_lowest_form_eV": {"r²SCAN": 0.03}}, {"form": "D", "Ge": {"height_A": 1.29, "neighbours_A": {"Al": [2.5, 2.7, 2.7, 2.74, 2.74, 2.77, 2.77, 3.04, 3.04, 3.08]}, "next_atom_beyond_those_A": 3.81, "Voronoi_volume_A3": 16.9, "from_the_nearest_Al_site_A": 0.03}, "emptiest_Al_site_before_it_was_emptied": {"height_A": 1.27, "neighbours_A": {"Al": [2.54, 2.73, 2.73, 2.73, 2.76, 2.78, 2.78, 2.94, 2.99, 2.99]}, "next_atom_beyond_those_A": 3.86, "Voronoi_volume_A3": 16.9}, "nearest_atom_to_that_site_now_A": 2.12, "Ge_to_that_A": 4.0, "over_the_lowest_form_eV": {"r²SCAN": 0.03}}, {"form": "E", "Ge": {"height_A": 1.29, "neighbours_A": {"Al": [2.51, 2.7, 2.71, 2.72, 2.72, 2.76, 2.77, 3.04, 3.08, 3.09]}, "next_atom_beyond_those_A": 3.81, "Voronoi_volume_A3": 17.0, "from_the_nearest_Al_site_A": 0.05}, "emptiest_Al_site_before_it_was_emptied": {"height_A": 1.27, "neighbours_A": {"Al": [2.54, 2.73, 2.73, 2.73, 2.76, 2.78, 2.78, 2.94, 2.99, 2.99]}, "next_atom_beyond_those_A": 3.86, "Voronoi_volume_A3": 16.9}, "nearest_atom_to_that_site_now_A": 2.1, "Ge_to_that_A": 4.78, "over_the_lowest_form_eV": {"r²SCAN": 0.03}}, {"form": "F", "Ge": {"height_A": 1.91, "neighbours_A": {"Al": [2.77, 2.79, 2.8, 2.82, 2.83, 2.87, 2.9, 2.91, 2.98, 3.0]}, "next_atom_beyond_those_A": 3.81, "Voronoi_volume_A3": 19.2, "from_the_nearest_Al_site_A": 0.11}, "emptiest_Al_site_before_it_was_emptied": {"height_A": 1.27, "neighbours_A": {"Al": [2.54, 2.73, 2.73, 2.73, 2.76, 2.78, 2.78, 2.94, 2.99, 2.99]}, "next_atom_beyond_those_A": 3.86, "Voronoi_volume_A3": 16.9}, "nearest_atom_to_that_site_now_A": 2.15, "Ge_to_that_A": 2.68, "over_the_lowest_form_eV": {"r²SCAN": 0.09}}, {"form": "G", "Ge": {"height_A": 1.93, "neighbours_A": {"Al": [2.74, 2.76, 2.77, 2.8, 2.86, 2.87, 2.9, 2.9, 2.92, 2.92, 2.96]}, "next_atom_beyond_those_A": 3.91, "Voronoi_volume_A3": 17.6, "from_the_nearest_Al_site_A": 0.05}, "emptiest_Al_site_before_it_was_emptied": {"height_A": 1.27, "neighbours_A": {"Al": [2.54, 2.73, 2.73, 2.73, 2.76, 2.78, 2.78, 2.94, 2.99, 2.99]}, "next_atom_beyond_those_A": 3.86, "Voronoi_volume_A3": 16.9}, "nearest_atom_to_that_site_now_A": 2.13, "Ge_to_that_A": 4.86, "over_the_lowest_form_eV": {"r²SCAN": 0.16}}, {"form": "H", "Ge": {"height_A": 1.25, "neighbours_A": {"Al": [2.51, 2.7, 2.73, 2.73, 2.74, 2.78, 2.84, 2.93, 3.16, 3.19]}, "next_atom_beyond_those_A": 3.83, "Voronoi_volume_A3": 17.4, "from_the_nearest_Al_site_A": 0.13}, "emptiest_Al_site_before_it_was_emptied": {"height_A": 1.97, "neighbours_A": {"Al": [2.76, 2.78, 2.78, 2.83, 2.83, 2.86, 2.87, 2.88, 2.88, 2.93, 2.93]}, "next_atom_beyond_those_A": 3.93, "Voronoi_volume_A3": 17.5}, "nearest_atom_to_that_site_now_A": 2.57, "Ge_to_that_A": 4.12, "over_the_lowest_form_eV": {"r²SCAN": 0.31}}], "lowest_form_over_the_lowest_state_of_Ge_here_eV": {"r²SCAN": 0.42, "PBEsol": 0.4, "RPBE": 0.35}, "main_hops": [{"hop": 1, "between_forms": ["D", "F"], "atoms_that_move_A": [["Ge", 2.67], ["Al", 2.65]], "Ge_at_the_top": {"height_A": 1.27, "neighbours_A": {"Al": [2.54, 2.64, 2.65, 2.67, 2.73, 2.82]}, "next_atom_beyond_those_A": 3.16, "Voronoi_volume_A3": 18.8}, "top_over_its_two_ends_eV": {"r²SCAN": [0.3, 0.24]}, "top_over_the_lowest_form_eV": {"r²SCAN": 0.33}}, {"hop": 2, "between_forms": ["B", "H"], "atoms_that_move_A": [["Al", 2.7]], "Al_at_the_top": {"height_A": 1.17, "neighbours_A": {"Ge": [2.56], "Al": [2.68, 2.73, 2.73, 2.91, 3.08, 3.27]}, "next_atom_beyond_those_A": 3.29, "Voronoi_volume_A3": 21.0}, "top_over_its_two_ends_eV": {"r²SCAN": [0.4, 0.11]}, "top_over_the_lowest_form_eV": {"r²SCAN": 0.42}}, {"hop": 3, "between_forms": ["one that isn't listed", "one that isn't listed"], "atoms_that_move_A": [["Al", 2.58]], "Al_at_the_top": {"height_A": 1.29, "neighbours_A": {"Al": [2.59, 2.65, 2.66, 2.76, 2.88, 2.99, 3.24, 3.3, 3.36], "Ge": [3.18]}, "next_atom_beyond_those_A": 3.74, "Voronoi_volume_A3": 20.6}, "top_over_the_lowest_form_eV": {"r²SCAN": 0.44}}, {"hop": 4, "between_forms": ["E", "H"], "atoms_that_move_A": [["Al", 2.67]], "Al_at_the_top": {"height_A": 1.26, "neighbours_A": {"Al": [2.59, 2.63, 2.69, 2.74, 2.94, 2.99, 3.12]}, "next_atom_beyond_those_A": 3.29, "Voronoi_volume_A3": 20.7}, "top_over_its_two_ends_eV": {"r²SCAN": [0.41, 0.14]}, "top_over_the_lowest_form_eV": {"r²SCAN": 0.44}}, {"hop": 5, "between_forms": ["one that isn't listed", "D"], "atoms_that_move_A": [["Al", 2.48]], "Al_at_the_top": {"height_A": 1.36, "neighbours_A": {"Al": [2.62, 2.62, 2.66, 2.68, 2.71]}, "next_atom_beyond_those_A": 3.13, "Voronoi_volume_A3": 20.6}, "top_over_the_lowest_form_eV": {"r²SCAN": 0.44}}, {"hop": 6, "between_forms": ["G", "one that isn't listed"], "atoms_that_move_A": [["Al", 2.62]], "Al_at_the_top": {"height_A": 1.28, "neighbours_A": {"Al": [2.59, 2.64, 2.67, 2.76, 2.93, 2.95, 3.06]}, "next_atom_beyond_those_A": 3.28, "Voronoi_volume_A3": 20.3}, "top_over_the_lowest_form_eV": {"r²SCAN": 0.5}}, {"hop": 7, "between_forms": ["F", "G"], "atoms_that_move_A": [["Al", 2.72], ["Al", 2.68]], "Al_at_the_top": {"height_A": 1.21, "neighbours_A": {"Al": [2.61, 2.65, 2.71, 2.72, 2.74, 2.87, 2.91], "Ge": [3.05]}, "next_atom_beyond_those_A": 3.46, "Voronoi_volume_A3": 18.5}, "top_over_its_two_ends_eV": {"r²SCAN": [0.43, 0.36]}, "top_over_the_lowest_form_eV": {"r²SCAN": 0.52}}], "lowest_route_along_[001]": {"hops_in_a_repeat": 10, "repeat_A": {"[001]": 3.99, "[1-20]": 0.0}, "highest_hop": 4, "migration_barrier_eV": {"r²SCAN": 0.44, "PBEsol": 0.43, "RPBE": 0.39}}, "lowest_route_along_[1-20]": {"hops_in_a_repeat": 9, "repeat_A": {"[001]": 2.0, "[1-20]": 4.47}, "highest_hop": 7, "migration_barrier_eV": {"r²SCAN": 0.52, "PBEsol": 0.46, "RPBE": 0.41}}}, {"defect": "Ge as an interstitial, or on a site beside an interstitial Al atom", "searched": {"PET-MAD": {"starts": 117, "forms": 49, "paths": 823}, "r²SCAN": {"forms": 9, "paths": 6, "further_tops_looked_at": 11}}, "forms": [{"form": "A", "Ge": {"height_A": 0.0, "neighbours_A": {"Al": [2.49, 2.5, 2.63, 2.63, 2.63, 2.64, 2.76, 2.89, 2.89]}, "next_atom_beyond_those_A": 3.37, "Voronoi_volume_A3": 15.0, "from_the_nearest_Al_site_A": 2.22}, "over_the_lowest_form_eV": {"r²SCAN": 0.0}}, {"form": "B", "Ge": {"height_A": 1.29, "neighbours_A": {"Al": [2.53, 2.74, 2.74, 2.76, 2.76, 2.76, 2.77, 3.01, 3.05, 3.09]}, "next_atom_beyond_those_A": 3.85, "Voronoi_volume_A3": 17.3, "from_the_nearest_Al_site_A": 0.03}, "Al_atom_farthest_off_a_site": {"height_A": 0.01, "neighbours_A": {"Al": [2.54, 2.55, 2.61, 2.61, 2.62, 2.62, 2.69, 2.81, 2.87, 3.23, 3.28]}, "next_atom_beyond_those_A": 3.97, "Voronoi_volume_A3": 14.6, "from_the_nearest_Al_site_A": 2.28}, "Ge_to_that_A": 5.7, "host_atoms_well_off_their_sites": 1, "over_the_lowest_form_eV": {"r²SCAN": 0.07}}, {"form": "C", "Ge": {"height_A": 1.27, "neighbours_A": {"Al": [2.59, 2.61, 2.64, 2.68, 2.68, 2.82, 2.83, 2.87]}, "next_atom_beyond_those_A": 3.2, "Voronoi_volume_A3": 16.8, "from_the_nearest_Al_site_A": 0.34}, "Al_atom_farthest_off_a_site": {"height_A": 0.08, "neighbours_A": {"Al": [2.53, 2.57, 2.61, 2.63, 2.66, 2.7, 2.88, 2.91, 3.14], "Ge": [2.64]}, "next_atom_beyond_those_A": 3.34, "Voronoi_volume_A3": 14.9, "from_the_nearest_Al_site_A": 2.23}, "Ge_to_that_A": 2.64, "host_atoms_well_off_their_sites": 1, "over_the_lowest_form_eV": {"r²SCAN": 0.15}}, {"form": "D", "Ge": {"height_A": 1.2, "neighbours_A": {"Al": [2.58, 2.62, 2.67, 2.67, 2.67, 2.74, 2.84]}, "next_atom_beyond_those_A": 3.32, "Voronoi_volume_A3": 18.4, "from_the_nearest_Al_site_A": 1.12}, "Al_atom_farthest_off_a_site": {"height_A": 0.17, "neighbours_A": {"Al": [2.53, 2.61, 2.62, 2.7, 2.71, 2.71, 2.82, 3.0, 3.09], "Ge": [2.67]}, "next_atom_beyond_those_A": 3.39, "Voronoi_volume_A3": 15.6, "from_the_nearest_Al_site_A": 2.19}, "Ge_to_that_A": 2.67, "host_atoms_well_off_their_sites": 2, "over_the_lowest_form_eV": {"r²SCAN": 0.24}}, {"form": "E", "Ge": {"height_A": 0.02, "neighbours_A": {"Al": [2.85, 2.86, 2.88, 2.89, 2.9, 3.0, 3.05, 3.08, 3.09, 3.12, 3.13, 3.26, 3.29]}, "next_atom_beyond_those_A": 3.81, "Voronoi_volume_A3": 19.6, "from_the_nearest_Al_site_A": 0.2}, "Al_atom_farthest_off_a_site": {"height_A": 0.01, "neighbours_A": {"Al": [2.53, 2.54, 2.62, 2.62, 2.64, 2.64, 2.75, 2.84], "Ge": [2.88]}, "next_atom_beyond_those_A": 3.31, "Voronoi_volume_A3": 15.0, "from_the_nearest_Al_site_A": 2.24}, "Ge_to_that_A": 2.88, "host_atoms_well_off_their_sites": 1, "over_the_lowest_form_eV": {"r²SCAN": 0.25}}], "lowest_form_over_the_lowest_state_of_Ge_here_eV": {"r²SCAN": 0.26, "PBEsol": 0.15, "RPBE": 0.19}, "main_hops": [{"hop": 1, "between_forms": ["A", "C"], "atoms_that_move_A": [["Ge", 2.31], ["Al", 2.29]], "Ge_at_the_top": {"height_A": 0.19, "neighbours_A": {"Al": [2.49, 2.54, 2.6, 2.68, 2.76, 2.79, 2.84, 2.92, 3.03]}, "next_atom_beyond_those_A": 3.29, "Voronoi_volume_A3": 16.3}, "top_over_its_two_ends_eV": {"r²SCAN": [0.35, 0.21]}, "top_over_the_lowest_form_eV": {"r²SCAN": 0.35}}, {"hop": 2, "between_forms": ["D", "one that isn't listed"], "atoms_that_move_A": [["Al", 1.7]], "Al_at_the_top": {"height_A": 0.67, "neighbours_A": {"Al": [2.59, 2.69, 2.7, 2.74, 2.75], "Ge": [2.61]}, "next_atom_beyond_those_A": 3.1, "Voronoi_volume_A3": 18.0}, "top_over_the_lowest_form_eV": {"r²SCAN": 0.4}}, {"hop": 3, "between_forms": ["C", "D"], "atoms_that_move_A": [["Al", 1.76], ["Ge", 1.02]], "Ge_at_the_top": {"height_A": 1.31, "neighbours_A": {"Al": [2.58, 2.61, 2.66, 2.68, 2.73, 2.82, 2.83, 2.86]}, "next_atom_beyond_those_A": 3.35, "Voronoi_volume_A3": 17.0}, "top_over_its_two_ends_eV": {"r²SCAN": [0.29, 0.2]}, "top_over_the_lowest_form_eV": {"r²SCAN": 0.44}}, {"hop": 4, "between_forms": ["A", "E"], "atoms_that_move_A": [["Al", 2.64], ["Ge", 2.6]], "Ge_at_the_top": {"height_A": 0.04, "neighbours_A": {"Al": [2.52, 2.57, 2.57, 2.66, 2.68, 2.93, 3.0, 3.07, 3.08]}, "next_atom_beyond_those_A": 3.39, "Voronoi_volume_A3": 17.4}, "top_over_its_two_ends_eV": {"r²SCAN": [0.76, 0.51]}, "top_over_the_lowest_form_eV": {"r²SCAN": 0.76}}], "lowest_route_along_[001]": {"hops_in_a_repeat": 6, "repeat_A": {"[001]": 3.99, "[1-20]": 0.0}, "highest_hop": 3, "migration_barrier_eV": {"r²SCAN": 0.44, "PBEsol": 0.38, "RPBE": 0.3}}, "lowest_route_along_[1-20]": {"hops_in_a_repeat": 3, "repeat_A": {"[001]": 2.0, "[1-20]": 4.47}, "highest_hop": 4, "migration_barrier_eV": {"r²SCAN": 0.76, "PBEsol": 0.7, "RPBE": 0.61}}}], "result": {"in the perfect crystal": {"carried_in_r²SCAN_by": "Ge in place of Al, with one Al vacancy", "activation_energy_eV": {"r²SCAN": 1.37, "PBEsol": 1.29, "RPBE": 1.14}}, "along [001]": {"carried_in_r²SCAN_by": "Ge as an interstitial, or on a site beside an interstitial Al atom", "activation_energy_eV": {"r²SCAN": 0.7, "PBEsol": 0.53, "RPBE": 0.49}}, "along [1-20]": {"carried_in_r²SCAN_by": "Ge in place of Al, with one Al vacancy", "activation_energy_eV": {"r²SCAN": 0.94, "PBEsol": 0.85, "RPBE": 0.76}}, "segregation_energy_eV_negative_if_bound": {"r²SCAN": -0.42, "PBEsol": -0.3, "RPBE": -0.29}, "easiest_top_over_the_lowest_state_in_the_perfect_crystal_eV": {"r²SCAN": 0.28, "PBEsol": 0.23, "RPBE": 0.2}, "easiest_direction_less_the_perfect_crystal_eV": {"r²SCAN": -0.67, "PBEsol": -0.76, "RPBE": -0.65}, "agreement": "The methods agree on the sign. In r²SCAN, PBEsol and RPBE the activation energy is lower along the boundary. They span 0.11 eV, or 14% of the largest.", "with_the_segregation_energy_counted": {"about": "That difference plus the segregation energy is the change in the activation energy of the flux of Ge, while it's dilute and in equilibrium with the perfect crystal. A strongly bound one soon fills its sites, and then gains less.", "easiest_direction_less_the_perfect_crystal_eV": {"r²SCAN": -1.08, "PBEsol": -1.06, "RPBE": -0.94}, "agreement": "The methods agree on the sign. In r²SCAN, PBEsol and RPBE that flux has a lower activation energy along the boundary. They span 0.14 eV, or 13% of the largest."}, "log10_rates": {"about": "The common logarithm of (kT/h) exp(−E/kT), per second, with that activation energy as E. The prefactor is assumed, and entropies and correlation are left out, so it may be off by a few powers of ten.", "at_100_C": {"easiest direction": {"r²SCAN": 3.4, "PBEsol": 5.7, "RPBE": 6.3, "spread": 2.9}, "perfect crystal": {"r²SCAN": -5.6, "PBEsol": -4.5, "RPBE": -2.5, "spread": 3.1}}, "at_400_C": {"easiest direction": {"r²SCAN": 7.9, "PBEsol": 9.2, "RPBE": 9.5, "spread": 1.6}, "perfect crystal": {"r²SCAN": 2.9, "PBEsol": 3.5, "RPBE": 4.6, "spread": 1.7}}}}, "structures": {"of": "Ge as an interstitial, or on a site beside an interstitial Al atom, at the boundary, relaxed in r²SCAN", "cell_A": [[9.9866, 4.4662, 0.0], [0.0, 8.9323, 0.0], [0.0, 0.0, 29.5646]], "boundary_at_z_A": 14.78, "symbols": "Al Al Al Al Al Al Al Al Al Al Al Al Al Al Al Al Al Al Al Al Al Al Al Al Al Al Al Al Al Al Al Al Al Al Al Al Al Al Al Al Al Al Al Al Al Al Al Al Al Al Al Al Al Al Al Al Al Al Al Al Al Al Al Al Al Al Al Al Al Al Al Al Al Al Al Al Al Al Al Al Al Al Al Al Al Al Al Al Al Al Al Al Al Al Al Al Al Al Al Al Al Al Al Al Al Al Al Al Al Al Al Al Al Al Al Al Al Al Al Al Al Al Al Al Al Al Al Al Al Al Al Al Al Al Al Al Al Al Al Al Al Al Al Al Al Al Al Al Al Al Al Al Al Al Al Al Al Al Al Al Ge", "lowest_form_A": [[2.0, 0.94, 0.0], [2.0, 3.58, 1.27], [0.0, 1.78, 1.97], [0.0, 1.78, 27.6], [2.0, 3.58, 28.3], [4.0, 5.4, 0.0], [4.0, 8.05, 1.27], [2.0, 6.25, 1.97], [2.0, 6.25, 27.6], [4.0, 8.05, 28.3], [7.99, 5.4, 0.0], [7.99, 8.05, 1.27], [5.99, 6.25, 1.97], [5.99, 6.25, 27.6], [7.99, 8.05, 28.3], [5.99, 9.87, 0.0], [5.99, 12.52, 1.27], [4.0, 10.72, 1.97], [4.0, 10.72, 27.6], [5.99, 12.52, 28.3], [9.99, 9.87, 0.0], [9.99, 12.52, 1.27], [7.99, 10.72, 1.97], [7.99, 10.72, 27.6], [9.99, 12.52, 28.3], [2.0, 0.02, 2.89], [2.0, 2.66, 3.83], [-0.0, 0.89, 4.68], [-0.0, 3.57, 5.58], [2.0, 1.77, 6.47], [0.01, -0.02, 7.37], [-0.0, 2.66, 8.24], [2.0, 0.86, 9.15], [2.0, 3.56, 9.96], [-0.01, 1.76, 10.9], [-0.01, 4.43, 11.85], [2.0, 2.7, 12.53], [-0.12, 0.81, 13.47], [-0.1, 3.62, 14.8], [-0.14, 0.85, 16.1], [2.0, 2.73, 17.03], [-0.01, 4.46, 17.73], [-0.01, 1.79, 18.68], [2.0, 3.59, 19.61], [2.0, 0.88, 20.42], [-0.0, 2.67, 21.33], [0.0, -0.0, 22.2], [2.0, 1.78, 23.1], [-0.0, 3.58, 23.99], [0.0, 0.9, 24.88], [2.0, 2.66, 25.73], [2.0, 0.02, 26.67], [4.0, 4.48, 2.89], [3.99, 7.13, 3.83], [1.99, 5.36, 4.68], [2.0, 8.04, 5.58], [4.0, 6.24, 6.47], [2.0, 4.45, 7.34], [2.0, 7.12, 8.26], [4.0, 5.33, 9.15], [4.0, 8.0, 10.05], [2.0, 6.22, 10.92], [2.0, 8.87, 11.85], [3.99, 7.11, 12.8], [2.01, 5.26, 13.5], [2.01, 7.81, 14.77], [2.0, 5.29, 16.07], [3.99, 7.14, 16.78], [2.0, 8.91, 17.72], [2.0, 6.26, 18.66], [4.0, 8.03, 19.52], [4.0, 5.36, 20.42], [2.0, 7.14, 21.31], [2.0, 4.47, 22.23], [4.0, 6.25, 23.1], [2.0, 8.04, 23.99], [2.0, 5.36, 24.89], [4.0, 7.13, 25.74], [4.0, 4.48, 26.67], [7.99, 4.49, 2.89], [7.99, 7.13, 3.83], [5.99, 5.36, 4.68], [5.99, 8.04, 5.58], [7.99, 6.24, 6.47], [5.99, 4.45, 7.36], [6.0, 7.13, 8.26], [7.99, 5.32, 9.14], [8.01, 8.0, 10.04], [6.0, 6.23, 10.9], [6.03, 8.87, 11.81], [8.0, 7.14, 12.79], [6.02, 5.35, 13.5], [6.01, 7.98, 14.79], [6.02, 5.38, 16.07], [7.99, 7.17, 16.8], [6.03, 8.9, 17.77], [6.0, 6.26, 18.67], [8.01, 8.02, 19.54], [7.99, 5.34, 20.43], [6.0, 7.14, 21.32], [5.99, 4.46, 22.21], [7.99, 6.24, 23.1], [5.99, 8.04, 23.99], [5.99, 5.36, 24.88], [7.99, 7.13, 25.74], [7.99, 4.49, 26.67], [5.99, 8.96, 2.89], [5.99, 11.6, 3.83], [3.99, 9.82, 4.69], [3.99, 12.5, 5.58], [6.0, 10.7, 6.47], [3.99, 8.91, 7.37], [4.0, 11.59, 8.24], [6.0, 9.79, 9.14], [5.99, 12.46, 10.04], [4.01, 10.69, 10.9], [4.02, 13.36, 11.85], [6.0, 11.6, 12.78], [4.13, 9.74, 13.47], [4.12, 12.54, 14.8], [4.14, 9.78, 16.1], [6.0, 11.63, 16.8], [4.01, 13.39, 17.73], [4.01, 10.72, 18.68], [5.98, 12.49, 19.54], [6.0, 9.81, 20.43], [4.0, 11.6, 21.33], [3.99, 8.92, 22.2], [5.99, 10.71, 23.1], [3.99, 12.51, 23.99], [3.99, 9.83, 24.88], [5.99, 11.6, 25.74], [5.99, 8.95, 26.67], [9.99, 8.95, 2.89], [9.98, 11.6, 3.83], [7.99, 9.82, 4.68], [7.99, 12.5, 5.58], [9.99, 10.7, 6.48], [7.99, 8.91, 7.36], [7.99, 11.59, 8.26], [9.99, 9.8, 9.15], [10.0, 12.47, 10.06], [8.0, 10.7, 10.9], [7.96, 13.33, 11.81], [10.0, 11.57, 12.8], [7.97, 9.82, 13.51], [8.0, 12.45, 14.79], [7.97, 9.85, 16.07], [10.01, 11.6, 16.77], [7.96, 13.37, 17.77], [8.0, 10.73, 18.67], [9.99, 12.5, 19.52], [9.99, 9.82, 20.42], [7.99, 11.61, 21.32], [7.99, 8.93, 22.2], [9.98, 10.71, 23.1], [7.99, 12.51, 23.99], [7.99, 9.83, 24.88], [9.99, 11.6, 25.74], [9.99, 8.95, 26.67], [2.0, 1.64, 14.79]], "top_of_the_easiest_route_A": [[2.0, 0.94, 0.0], [2.0, 3.58, 1.27], [0.0, 1.78, 1.97], [0.0, 1.78, 27.6], [2.0, 3.58, 28.3], [4.0, 5.4, 0.0], [4.0, 8.05, 1.27], [2.0, 6.25, 1.97], [2.0, 6.25, 27.6], [4.0, 8.05, 28.3], [7.99, 5.4, 0.0], [7.99, 8.05, 1.27], [5.99, 6.25, 1.97], [5.99, 6.25, 27.6], [7.99, 8.05, 28.3], [5.99, 9.87, 0.0], [5.99, 12.52, 1.27], [4.0, 10.72, 1.97], [4.0, 10.72, 27.6], [5.99, 12.52, 28.3], [9.99, 9.87, 0.0], [9.99, 12.52, 1.27], [7.99, 10.72, 1.97], [7.99, 10.72, 27.6], [9.99, 12.52, 28.3], [2.0, 0.02, 2.89], [2.0, 2.66, 3.83], [0.0, 0.89, 4.68], [0.01, 3.57, 5.58], [2.0, 1.76, 6.48], [0.02, -0.03, 7.38], [0.01, 2.66, 8.26], [2.01, 0.86, 9.17], [2.01, 3.57, 9.96], [0.02, 1.76, 10.94], [0.02, 4.45, 11.96], [2.1, 2.72, 12.5], [-0.01, 3.69, 14.85], [-0.24, 0.94, 16.05], [1.98, 2.72, 16.97], [-0.02, 4.48, 17.73], [-0.03, 1.8, 18.67], [1.98, 3.59, 19.58], [1.98, 0.88, 20.41], [-0.01, 2.68, 21.32], [-0.01, -0.01, 22.2], [1.99, 1.78, 23.09], [-0.01, 3.58, 23.99], [-0.01, 0.9, 24.88], [1.99, 2.66, 25.74], [1.99, 0.02, 26.67], [4.0, 4.48, 2.89], [4.0, 7.13, 3.83], [2.0, 5.36, 4.68], [2.0, 8.03, 5.58], [4.01, 6.24, 6.47], [2.01, 4.46, 7.34], [2.0, 7.12, 8.26], [4.01, 5.34, 9.13], [3.99, 7.99, 10.03], [1.98, 6.24, 10.97], [1.97, 8.85, 11.94], [4.06, 7.1, 12.71], [2.23, 5.21, 13.52], [2.36, 7.75, 14.83], [2.02, 5.3, 16.09], [4.02, 7.12, 16.88], [1.95, 8.93, 17.64], [1.97, 6.27, 18.65], [3.97, 8.04, 19.53], [3.98, 5.36, 20.43], [1.98, 7.14, 21.31], [1.99, 4.47, 22.22], [3.98, 6.25, 23.1], [1.98, 8.04, 23.99], [1.99, 5.36, 24.89], [3.99, 7.13, 25.74], [3.99, 4.49, 26.68], [7.99, 4.48, 2.89], [7.99, 7.13, 3.83], [6.0, 5.36, 4.68], [6.0, 8.04, 5.58], [8.0, 6.23, 6.47], [6.0, 4.45, 7.35], [6.02, 7.12, 8.26], [8.02, 5.32, 9.13], [8.04, 7.99, 10.07], [6.05, 6.22, 10.88], [6.03, 8.84, 11.76], [8.04, 7.06, 12.84], [6.0, 5.31, 13.5], [5.96, 7.93, 14.81], [5.97, 5.35, 16.08], [7.94, 7.19, 16.81], [6.0, 8.91, 17.78], [6.0, 6.25, 18.69], [7.99, 8.03, 19.54], [7.98, 5.35, 20.44], [5.98, 7.14, 21.32], [5.98, 4.46, 22.21], [7.98, 6.24, 23.1], [5.98, 8.04, 23.99], [5.98, 5.36, 24.88], [7.99, 7.13, 25.74], [7.98, 4.49, 26.67], [6.0, 8.95, 2.89], [6.0, 11.59, 3.83], [4.0, 9.82, 4.69], [4.0, 12.5, 5.57], [6.01, 10.7, 6.47], [4.01, 8.91, 7.36], [4.01, 11.58, 8.23], [6.04, 9.78, 9.14], [6.01, 12.44, 9.99], [4.04, 10.65, 10.86], [4.08, 13.35, 11.75], [5.99, 11.59, 12.74], [4.15, 9.73, 13.46], [4.07, 12.39, 14.83], [4.09, 9.78, 16.1], [5.96, 11.6, 16.86], [3.99, 13.37, 17.77], [3.98, 10.71, 18.69], [5.97, 12.49, 19.55], [5.99, 9.81, 20.43], [3.98, 11.61, 21.33], [3.98, 8.93, 22.21], [5.98, 10.71, 23.1], [3.98, 12.51, 24.0], [3.99, 9.83, 24.88], [5.99, 11.6, 25.74], [5.99, 8.95, 26.67], [9.99, 8.95, 2.89], [9.99, 11.6, 3.84], [8.0, 9.82, 4.69], [8.0, 12.5, 5.58], [10.0, 10.7, 6.48], [8.02, 8.91, 7.37], [8.01, 11.58, 8.26], [10.0, 9.8, 9.18], [10.01, 12.46, 10.09], [8.04, 10.69, 10.95], [7.93, 13.3, 11.76], [10.04, 11.2, 13.71], [7.83, 9.7, 13.52], [7.78, 12.4, 14.87], [7.95, 9.84, 16.08], [9.99, 11.64, 16.69], [7.94, 13.37, 17.76], [8.0, 10.73, 18.67], [9.98, 12.5, 19.5], [9.98, 9.82, 20.42], [7.98, 11.61, 21.32], [7.98, 8.93, 22.21], [9.98, 10.71, 23.1], [7.98, 12.51, 23.99], [7.98, 9.83, 24.88], [9.98, 11.6, 25.74], [9.98, 8.95, 26.67], [1.91, 1.5, 14.7], [-0.22, 0.46, 13.48]]}, "run_times": ["search for forms and paths on the learned potential PET-MAD, 24 runs (107 to 161 atoms): 1 to 1,405 s each on 8 vCPUs (AMD EPYC, AMD EPYC 9755, Intel Xeon).", "search for forms and paths on the learned potential PET-MAD, 4 runs (159 to 161 atoms): 49 to 10,183 s each on 16 vCPUs (AMD EPYC, AMD EPYC 9755).", "r²SCAN relaxations of forms, paths and saddles in the DFT code, 42 runs (107 to 161 atoms): 45 to 741 s each on 8 vCPUs (AMD EPYC, Intel Xeon).", "r²SCAN single point, with a search for lower electronic states, in the DFT code, 20 runs (159 to 161 atoms): 16 to 30 s each on one H200.", "PBEsol stresses of the perfect crystal, for its lattice, in the DFT code (1 atoms): 4 s on 16 vCPUs (AMD EPYC).", "PBEsol single point, with a search for lower electronic states, in the DFT code, 7 runs (159 to 161 atoms): 13 to 24 s each on one H200.", "RPBE stresses of the perfect crystal, for its lattice, in the DFT code (1 atoms): 4 s on 16 vCPUs (AMD EPYC).", "RPBE single point, with a search for lower electronic states, in the DFT code, 7 runs (159 to 161 atoms): 12 to 25 s each on one H200.", "r²SCAN relaxations of forms, paths and saddles in the DFT code, 9 runs (159 atoms): 8 to 21 s each on one H100.", "force constants on the learned potential PET-MAD, from which DFT's optimiser starts, 8 runs (159 atoms): 42 to 142 s each on 8 vCPUs (AMD EPYC, AMD EPYC 9755, Intel Xeon).", "r²SCAN single point, with a search for lower electronic states, in the DFT code, 5 runs (159 atoms): 18 to 24 s each on one H100.", "PBEsol single point, with a search for lower electronic states, in the DFT code, 4 runs (159 atoms): 14 s each on one H100.", "RPBE single point, with a search for lower electronic states, in the DFT code, 4 runs (159 atoms): 14 to 18 s each on one H100.", "r²SCAN single point, with a search for lower electronic states, in the DFT code (160 atoms): 189 s on 16 vCPUs (AMD EPYC).", "PBEsol single point, with a search for lower electronic states, in the DFT code (160 atoms): 111 s on 16 vCPUs (AMD EPYC).", "RPBE single point, with a search for lower electronic states, in the DFT code (160 atoms): 113 s on 16 vCPUs (AMD EPYC).", "r²SCAN single point, with a search for lower electronic states, in the DFT code, 6 runs (107 to 108 atoms): 85 to 119 s each on 8 vCPUs (AMD EPYC).", "PBEsol single point, with a search for lower electronic states, in the DFT code, 4 runs (107 to 108 atoms): 39 to 61 s each on 8 vCPUs (AMD EPYC).", "RPBE single point, with a search for lower electronic states, in the DFT code, 4 runs (107 to 108 atoms): 46 to 50 s each on 8 vCPUs (AMD EPYC)."]}